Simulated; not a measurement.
{"material": "F-43m GaSb(110) on F-43m AlP(110)", "family": "junctions of semiconductors and insulators", "design": {"substrate": "AlP", "film": "GaSb", "fit": 1}, "method": "One abrupt interface between two stoichiometric slabs in vacuum, at 0 K, with the film strained to the substrate. Indices are on the axes of each space group's standard setting. Each crystal was relaxed beforehand in r²SCAN+rVV10 in VASP. The learned potential PET-MAD ranked its faces and endings, and with D3 chose the arrangement, and but for magnetic metals and some other magnets set the film's thinning and inner displacements and each slab's far face, which DFT holds as they are. r²SCAN+rVV10 in our DFT code (PAW, 480 eV, dipole correction) relaxed up to 6 Å on each side of the interface, and the same atoms of each slab alone, for up to three pairs of endings. The values are those of the pair with the highest work of separation less the cost of its two cuts, which is the potential's less what the bare slabs gain in DFT. Band edges are those of the unstrained bulk crystals in HSE06, plus any spin–orbit shift from r²SCAN in VASP, lined up by the atoms' potentials in each slab's middle, and followed to the interface along any field there.", "check_against_measurements": {"summary": "The valence offsets were compared with published measurements on 103 pairs, whatever face was measured, and the conduction offsets on 40, many of them derived from measured gaps. They were 0.91 and 0.93 eV off (root mean square). Half of the valence offsets were within 0.38 eV, but 19 missed by over 1 eV, and the worst by 3.9 eV. Sorted afterwards, those with a face that is said to be made neutral by a partly filled plane, or with a warning of a field, did no better than predicting no change, and those with a gap of over 6 eV were about 1.2 eV off. The work and the dipole are unchecked. About a fifth of the library was added after this comparison: most of its magnets, ordered alloys and semimetals, every crystal of over 24 atoms, and those with Pr, Nd or a noble gas.", "properties": {"valence offset": {"bar": "missed, with a mean error in a change of 0.92 eV, against a bar of 0.35 and 1.76 for predicting no change", "least_change_taken_as_resolved": "0.95 eV"}, "conduction offset": {"bar": "missed, with a mean error in a change of 0.70 eV, against a bar of 0.35 and 1.42 for predicting no change", "least_change_taken_as_resolved": "0.95 eV"}}}, "known_limit": "Our DFT code often warns that a k-mesh, which is shifted off Γ, lacks the crystal's symmetry. For 107 bulk crystals with that warning, the HSE06 gaps were within 0.1 eV of VASP's. Its effect on the slabs is untested.", "warnings": ["Nothing tests how far the two crystals would react in time, or whether this interface could be grown. Other faces, endings or oxygen contents can give very different values."], "substrate": {"formula": "AlP", "space_group": "F-43m", "lattice_lengths_A": [5.464, 5.464, 5.464], "face": "(110)", "cells_in_the_ending": 1, "outer_planes_before_relaxing": "AlP, AlP at 1.9 Å", "on_the_relaxed_bare_face": "each element's outermost atom lies at a depth of 0.0 Å for P and 0.6 Å for Al", "hse06_gap_eV": 2.27, "r2scan_rvv10_gap_without_spin_orbit_coupling_eV": 1.86, "spin_orbit_coupling_included": false, "bare_ionisation_energy_eV": 6.29, "bare_electron_affinity_eV": 4.02}, "film": {"formula": "GaSb", "space_group": "F-43m", "lattice_lengths_A": [6.11, 6.11, 6.11], "face": "(110)", "cells_in_the_ending": 1, "outer_planes_before_relaxing": "GaSb, GaSb at 2.2 Å", "on_the_relaxed_bare_face": "each element's outermost atom lies at a depth of 0.0 Å for Sb and 0.7 Å for Ga", "note": "The lattice lengths are the unstrained crystal's, and the bare levels the strained film's.", "hse06_gap_eV": 0.61, "r2scan_rvv10_gap_without_spin_orbit_coupling_eV": 0.49, "spin_orbit_coupling_included": true, "bare_ionisation_energy_eV": 4.66, "bare_electron_affinity_eV": 4.04}, "fit": "3 cells of GaSb(110) on 4 of AlP(110), with [1-1-2] along [1-10], in 84.4 Å² and 146 atoms; the film is strained by +3.3% and +3.3% in the plane and −1.6% along its normal", "values": {"valence_offset_eV": 1.32, "conduction_offset_eV": -0.33, "work_of_separation_J_per_m2": 0.81, "shortest_distance_across_A": 2.4, "interface_dipole_eV": -0.31, "alignment": "straddling (type I), with the lower conduction edge in GaSb and the higher valence edge in GaSb"}, "standard_errors": {}, "definitions": {"valence_offset_eV": "The film's valence edge less the substrate's.", "conduction_offset_eV": "The film's conduction edge less the substrate's.", "work_of_separation_J_per_m2": "The energy to part the interface into two relaxed slabs, with the film still strained.", "shortest_distance_across_A": "The shortest distance between an atom of the substrate and one of the film.", "interface_dipole_eV": "How far joining raises the film's levels against the substrate's, from where a common vacuum level puts them."}, "search": ["the learned potential PET-MAD, with D3's dispersion, relaxed 32 placings, and has a work of separation of 0.76 J/m² for this one", "AlP ends, before relaxing and in one cell of its face, in AlP, AlP at 1.9 Å", "GaSb ends, before relaxing and in one cell of its face, in GaSb, GaSb at 2.2 Å"], "other_endings": [], "bonding": "shortest distance across 2.40 Å (Ga–P, the film's atom first); contacts within 1.17 times their covalent radii and 0.7 Å of both atoms' shortest: Ga–P 2.4 per nm² at 2.40–2.45 Å, Ga–Al 2.4 per nm² at 2.45–2.61 Å, Sb–P 2.4 per nm² at 2.55–2.68 Å, Sb–Al 2.4 per nm² at 2.64–2.72 Å", "structure": {"cell_A": [[7.727, 0.0, 0.0], [0.0, 10.927, 0.0], [0.0, 0.0, 56.0]], "symbols": "Al P Al P Al P Al P Al P Al P Al P Al P Al P Al P Al P Al P Al P Al P Al P Al P Al P Al P Al P Al P Al P Al P Al P Al P Al P Al P Al P Al P Al P Al P Al P Al P Al P Al P Al P Al P Al P Al P Al P Al P Ga Sb Ga Sb Ga Sb Ga Sb Ga Sb Ga Sb Ga Sb Ga Sb Ga Sb Ga Sb Ga Sb Ga Sb Ga Sb Ga Sb Ga Sb Ga Sb Ga Sb Ga Sb Ga Sb Ga Sb Ga Sb Ga Sb Ga Sb Ga Sb Ga Sb Ga Sb Ga Sb Ga Sb Ga Sb Ga Sb Ga Sb Ga Sb Ga Sb", "substrate_atoms": 80, "positions_from_the_learned_potential_A": [[1.93, 2.33, 8.07], [7.72, 1.22, 7.46], [7.73, 0.0, 9.48], [1.93, 4.1, 9.58], [1.93, 2.72, 11.51], [0.0, 1.34, 11.47], [0.0, 0.0, 13.42], [1.93, 4.1, 13.42], [1.93, 2.73, 15.35], [0.0, 1.37, 15.35], [0.0, 0.0, 17.28], [1.93, 4.1, 17.28], [1.93, 2.73, 19.22], [0.0, 1.37, 19.22], [0.03, 0.06, 21.16], [1.91, 4.06, 21.18], [2.0, 2.79, 23.2], [0.05, 1.38, 23.15], [7.51, 10.74, 24.9], [2.27, 4.31, 25.07], [1.93, 7.79, 8.07], [7.72, 6.69, 7.46], [7.73, 5.47, 9.48], [1.93, 9.56, 9.58], [1.93, 8.18, 11.51], [0.0, 6.81, 11.47], [0.0, 5.46, 13.42], [1.93, 9.56, 13.42], [1.93, 8.2, 15.35], [0.0, 6.83, 15.35], [0.0, 5.46, 17.28], [1.93, 9.56, 17.28], [1.93, 8.2, 19.22], [0.0, 6.83, 19.22], [7.68, 5.4, 21.1], [1.95, 9.61, 21.13], [1.87, 8.11, 22.93], [7.68, 6.8, 22.96], [0.29, 5.62, 24.98], [1.63, 9.25, 24.96], [5.79, 2.33, 8.07], [3.86, 1.22, 7.46], [3.86, 0.0, 9.48], [5.79, 4.1, 9.58], [5.8, 2.72, 11.51], [3.86, 1.34, 11.47], [3.86, 0.0, 13.42], [5.8, 4.1, 13.42], [5.8, 2.73, 15.35], [3.86, 1.37, 15.35], [3.86, 0.0, 17.28], [5.8, 4.1, 17.28], [5.8, 2.73, 19.22], [3.86, 1.37, 19.22], [3.88, 0.04, 21.16], [5.76, 4.02, 21.21], [5.81, 2.67, 23.21], [3.84, 1.32, 23.19], [3.58, 10.7, 25.01], [6.06, 4.26, 25.01], [5.79, 7.79, 8.07], [3.86, 6.69, 7.46], [3.86, 5.47, 9.48], [5.79, 9.56, 9.58], [5.8, 8.18, 11.51], [3.86, 6.81, 11.47], [3.86, 5.46, 13.42], [5.8, 9.56, 13.42], [5.8, 8.2, 15.35], [3.86, 6.83, 15.35], [3.86, 5.46, 17.28], [5.8, 9.56, 17.28], [5.8, 8.2, 19.22], [3.86, 6.83, 19.22], [3.86, 5.4, 21.09], [5.83, 9.63, 21.11], [5.77, 8.24, 22.98], [3.87, 6.89, 22.88], [4.19, 5.75, 24.87], [5.55, 9.46, 24.98], [0.83, 10.53, 47.8], [0.58, 7.98, 48.54], [1.75, 7.17, 46.27], [4.29, 8.11, 46.19], [5.64, 7.16, 44.08], [0.46, 8.08, 44.09], [1.77, 7.16, 41.95], [1.74, 4.45, 41.95], [5.63, 7.16, 39.83], [0.45, 8.09, 39.83], [1.77, 7.16, 37.7], [1.74, 4.45, 37.7], [5.63, 7.16, 35.58], [0.45, 8.09, 35.58], [1.77, 7.16, 33.45], [1.74, 4.45, 33.45], [5.62, 7.19, 31.24], [0.48, 8.06, 31.25], [1.82, 7.16, 29.06], [1.68, 4.46, 29.25], [5.2, 7.54, 26.49], [0.45, 7.66, 26.77], [3.41, 3.25, 47.8], [3.16, 0.7, 48.54], [4.32, 10.82, 46.27], [6.86, 0.82, 46.19], [0.49, 10.8, 44.08], [3.04, 0.8, 44.09], [4.34, 10.8, 41.95], [4.31, 8.09, 41.95], [0.48, 10.8, 39.83], [3.02, 0.8, 39.83], [4.34, 10.8, 37.7], [4.31, 8.09, 37.7], [0.48, 10.8, 35.58], [3.02, 0.8, 35.58], [4.34, 10.8, 33.45], [4.31, 8.09, 33.45], [0.53, 10.73, 31.41], [3.01, 0.83, 31.39], [4.32, 10.79, 29.31], [4.35, 8.14, 29.02], [0.42, 0.49, 27.16], [3.02, 0.93, 27.31], [5.99, 6.89, 47.8], [5.73, 4.34, 48.54], [6.9, 3.53, 46.27], [1.71, 4.47, 46.19], [3.06, 3.51, 44.08], [5.61, 4.44, 44.09], [6.92, 3.52, 41.95], [6.89, 0.8, 41.95], [3.05, 3.52, 39.83], [5.6, 4.45, 39.83], [6.92, 3.52, 37.7], [6.89, 0.8, 37.7], [3.05, 3.52, 35.58], [5.6, 4.45, 35.58], [6.92, 3.52, 33.45], [6.89, 0.8, 33.45], [3.05, 3.54, 31.33], [5.58, 4.47, 31.34], [6.95, 3.4, 29.32], [6.86, 0.75, 29.39], [3.04, 3.54, 27.2], [5.49, 4.57, 27.48]], "relaxed_positions_A": [[1.93, 2.33, 8.07], [7.72, 1.22, 7.46], [7.73, 0.0, 9.48], [1.93, 4.1, 9.58], [1.93, 2.72, 11.51], [0.0, 1.34, 11.47], [0.0, 0.0, 13.42], [1.93, 4.1, 13.42], [1.93, 2.73, 15.35], [0.0, 1.37, 15.35], [0.0, 0.0, 17.28], [1.93, 4.1, 17.28], [1.93, 2.73, 19.22], [0.0, 1.37, 19.22], [0.03, 0.06, 21.17], [1.91, 4.06, 21.19], [2.01, 2.79, 23.21], [0.05, 1.39, 23.15], [7.52, 10.77, 24.92], [2.28, 4.3, 25.08], [1.93, 7.79, 8.07], [7.72, 6.69, 7.46], [7.73, 5.47, 9.48], [1.93, 9.56, 9.58], [1.93, 8.18, 11.51], [0.0, 6.81, 11.47], [0.0, 5.46, 13.42], [1.93, 9.56, 13.42], [1.93, 8.2, 15.35], [0.0, 6.83, 15.35], [0.0, 5.46, 17.28], [1.93, 9.56, 17.28], [1.93, 8.2, 19.22], [0.0, 6.83, 19.22], [7.69, 5.4, 21.12], [1.94, 9.61, 21.13], [1.86, 8.13, 22.96], [7.68, 6.81, 22.98], [0.29, 5.59, 24.99], [1.62, 9.24, 25.01], [5.79, 2.33, 8.07], [3.86, 1.22, 7.46], [3.86, 0.0, 9.48], [5.79, 4.1, 9.58], [5.8, 2.72, 11.51], [3.86, 1.34, 11.47], [3.86, 0.0, 13.42], [5.8, 4.1, 13.42], [5.8, 2.73, 15.35], [3.86, 1.37, 15.35], [3.86, 0.0, 17.28], [5.8, 4.1, 17.28], [5.8, 2.73, 19.22], [3.86, 1.37, 19.22], [3.88, 0.04, 21.17], [5.77, 4.01, 21.21], [5.8, 2.68, 23.22], [3.83, 1.31, 23.19], [3.58, 10.71, 25.02], [6.04, 4.27, 25.03], [5.79, 7.79, 8.07], [3.86, 6.69, 7.46], [3.86, 5.47, 9.48], [5.79, 9.56, 9.58], [5.8, 8.18, 11.51], [3.86, 6.81, 11.47], [3.86, 5.46, 13.42], [5.8, 9.56, 13.42], [5.8, 8.2, 15.35], [3.86, 6.83, 15.35], [3.86, 5.46, 17.28], [5.8, 9.56, 17.28], [5.8, 8.2, 19.22], [3.86, 6.83, 19.22], [3.85, 5.4, 21.1], [5.83, 9.63, 21.11], [5.76, 8.25, 23.0], [3.86, 6.89, 22.88], [4.18, 5.77, 24.88], [5.55, 9.48, 24.99], [0.84, 10.51, 47.8], [0.59, 7.96, 48.55], [1.75, 7.15, 46.28], [4.29, 8.09, 46.2], [5.64, 7.13, 44.09], [0.47, 8.06, 44.1], [1.77, 7.14, 41.96], [1.74, 4.43, 41.96], [5.64, 7.14, 39.84], [0.45, 8.07, 39.84], [1.77, 7.14, 37.71], [1.74, 4.43, 37.71], [5.64, 7.14, 35.58], [0.45, 8.07, 35.58], [1.77, 7.14, 33.46], [1.74, 4.43, 33.46], [5.61, 7.18, 31.25], [0.48, 8.04, 31.27], [1.81, 7.16, 29.09], [1.67, 4.46, 29.28], [5.16, 7.58, 26.48], [0.42, 7.63, 26.78], [3.42, 3.23, 47.8], [3.16, 0.68, 48.55], [4.33, 10.8, 46.28], [6.87, 0.8, 46.2], [0.49, 10.78, 44.09], [3.04, 0.78, 44.1], [4.35, 10.78, 41.96], [4.32, 8.07, 41.96], [0.48, 10.78, 39.84], [3.03, 0.78, 39.84], [4.35, 10.78, 37.71], [4.32, 8.07, 37.71], [0.48, 10.78, 35.58], [3.03, 0.78, 35.58], [4.35, 10.78, 33.46], [4.32, 8.07, 33.46], [0.54, 10.71, 31.44], [3.02, 0.81, 31.4], [4.32, 10.78, 29.33], [4.34, 8.12, 29.04], [0.42, 0.57, 27.18], [3.05, 0.96, 27.32], [5.99, 6.87, 47.8], [5.74, 4.32, 48.55], [6.9, 3.51, 46.28], [1.72, 4.45, 46.2], [3.07, 3.49, 44.09], [5.62, 4.42, 44.1], [6.92, 3.49, 41.96], [6.89, 0.78, 41.96], [3.06, 3.49, 39.84], [5.61, 4.43, 39.84], [6.92, 3.49, 37.71], [6.89, 0.78, 37.71], [3.06, 3.49, 35.58], [5.61, 4.43, 35.58], [6.92, 3.49, 33.46], [6.89, 0.78, 33.46], [3.06, 3.52, 31.34], [5.6, 4.46, 31.34], [6.95, 3.34, 29.34], [6.87, 0.71, 29.43], [3.03, 3.57, 27.23], [5.53, 4.54, 27.51]], "largest_force_eV_per_A": 0.058}, "run_times": ["structure search with the learned potential PET-MAD and D3 (146 atoms): 301 s on 16 vCPUs (AMD EPYC).", "r²SCAN+rVV10 potentials and edges of a bulk crystal in our DFT code, 2 runs (2 atoms): 4 to 12 s each on 16 vCPUs (AMD EPYC).", "HSE06 band edges of a bulk crystal in our DFT code, 2 runs (2 atoms): 4 to 8 s each on 16 vCPUs (AMD EPYC).", "r²SCAN+rVV10 relaxation of a slab in our DFT code, 3 runs (66 to 146 atoms): 76 to 395 s each on 16 vCPUs (Intel Xeon).", "r²SCAN+rVV10 single point of a slab in our DFT code, 3 runs (66 to 146 atoms): 31 to 294 s each on 16 vCPUs (AMD EPYC, Intel Xeon)."]}